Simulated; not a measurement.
{"material": "R-3m KPrO₂(10-14) on Pbcn BiVO₄(010)", "family": "junctions of semiconductors and insulators", "design": {"substrate": "BiVO4 Pbcn", "film": "KPrO2", "fit": 1}, "method": "One abrupt interface between two stoichiometric slabs in vacuum, at 0 K, with the film strained to the substrate. Indices are on the axes of each space group's standard setting. Each crystal was relaxed beforehand in r²SCAN+rVV10 in VASP. The learned potential PET-MAD ranked its faces and endings, and with D3 chose the arrangement, and but for magnetic metals and some other magnets set the film's thinning and inner displacements and each slab's far face, which DFT holds as they are. r²SCAN+rVV10 in our DFT code (PAW, 480 eV, dipole correction) relaxed up to 6 Å on each side of the interface, and the same atoms of each slab alone, for up to three pairs of endings. The values are those of the pair with the highest work of separation less the cost of its two cuts, which is the potential's less what the bare slabs gain in DFT. Band edges are those of the unstrained bulk crystals in HSE06, plus any spin–orbit shift from r²SCAN in VASP, lined up by the atoms' potentials in each slab's middle, and followed to the interface along any field there.", "check_against_measurements": {"summary": "The valence offsets were compared with published measurements on 103 pairs, whatever face was measured, and the conduction offsets on 40, many of them derived from measured gaps. They were 0.91 and 0.93 eV off (root mean square). Half of the valence offsets were within 0.38 eV, but 19 missed by over 1 eV, and the worst by 3.9 eV. Sorted afterwards, those with a face that is said to be made neutral by a partly filled plane, or with a warning of a field, did no better than predicting no change, and those with a gap of over 6 eV were about 1.2 eV off. The work and the dipole are unchecked. About a fifth of the library was added after this comparison: most of its magnets, ordered alloys and semimetals, every crystal of over 24 atoms, and those with Pr, Nd or a noble gas.", "properties": {"valence offset": {"bar": "missed, with a mean error in a change of 0.92 eV, against a bar of 0.35 and 1.76 for predicting no change", "least_change_taken_as_resolved": "0.95 eV"}, "conduction offset": {"bar": "missed, with a mean error in a change of 0.70 eV, against a bar of 0.35 and 1.42 for predicting no change", "least_change_taken_as_resolved": "0.95 eV"}}}, "warnings": ["The 4f electrons of Pr are held in the core, as for a trivalent atom, by pslibrary's PAW files with an added f projector that was set by agreement with VASP.", "In real KPrO₂, 4f levels can lie inside this gap, which may then be narrower by over 1 eV, with a higher valence edge, and neither code has them.", "Nothing tests how far the two crystals would react in time, or whether this interface could be grown. Other faces, endings or oxygen contents can give very different values."], "caution": "Some of these results are doubtful; see the notes after them.", "substrate": {"formula": "BiVO4", "space_group": "Pbcn", "lattice_lengths_A": [5.014, 11.925, 5.257], "face": "(010)", "cells_in_the_ending": 1, "outer_planes_before_relaxing": "O₂, BiV at 1.0 Å, O₂ at 1.9 Å, O₂ at 2.7 Å", "on_the_relaxed_bare_face": "each element's outermost atom lies at a depth of 0.0 Å for O, 0.9 Å for V and 1.0 Å for Bi", "hse06_gap_eV": 3.55, "r2scan_rvv10_gap_without_spin_orbit_coupling_eV": 2.7, "spin_orbit_coupling_included": true, "bare_ionisation_energy_eV": 8.15, "bare_electron_affinity_eV": 4.6}, "film": {"formula": "KPrO2", "space_group": "R-3m", "lattice_lengths_A": [3.647, 3.647, 18.618], "face": "(10-14)", "cells_in_the_ending": 1, "outer_planes_before_relaxing": "KPrO, O at 0.4 Å, KPrO at 2.7 Å, O at 3.0 Å", "on_the_relaxed_bare_face": "each element's outermost atom lies at a depth of 0.0 Å for K, 0.1 Å for O and 0.3 Å for Pr", "note": "The lattice lengths are the unstrained crystal's, and the bare levels the strained film's.", "hse06_gap_eV": 5.02, "r2scan_rvv10_gap_without_spin_orbit_coupling_eV": 4.01, "spin_orbit_coupling_included": true, "bare_ionisation_energy_eV": 4.71, "bare_electron_affinity_eV": -0.31}, "fit": "2 cells of KPrO₂(10-14) on 2 of BiVO₄(010), with [1-210] along [10-1], in 52.7 Å² and 152 atoms; the film is strained by +0.9% and −4.5% in the plane and +1.8% along its normal", "values": {"valence_offset_eV": 0.99, "conduction_offset_eV": 2.46, "work_of_separation_J_per_m2": 1.0, "shortest_distance_across_A": 2.13, "interface_dipole_eV": -2.45, "alignment": "staggered (type II), with the lower conduction edge in BiVO₄ and the higher valence edge in KPrO₂"}, "standard_errors": {}, "definitions": {"valence_offset_eV": "The film's valence edge less the substrate's.", "conduction_offset_eV": "The film's conduction edge less the substrate's.", "work_of_separation_J_per_m2": "The energy to part the interface into two relaxed slabs, with the film still strained.", "shortest_distance_across_A": "The shortest distance between an atom of the substrate and one of the film.", "interface_dipole_eV": "How far joining raises the film's levels against the substrate's, from where a common vacuum level puts them."}, "search": ["the learned potential PET-MAD, with D3's dispersion, relaxed 32 placings, and has a work of separation of 1.13 J/m² for this one", "BiVO₄ ends, before relaxing and in one cell of its face, in O₂, BiV at 1.0 Å, O₂ at 1.9 Å, O₂ at 2.7 Å", "KPrO₂ ends, before relaxing and in one cell of its face, in KPrO, O at 0.4 Å, KPrO at 2.7 Å, O at 3.0 Å", "the potential has no spin, and was given La in place of Pr"], "other_endings": [], "bonding": "shortest distance across 2.13 Å (O–Bi, the film's atom first); contacts within 1.17 times their covalent radii and 0.7 Å of both atoms' shortest: O–Bi 1.9 per nm² at 2.13 Å, Pr–O 5.7 per nm² at 2.68–2.85 Å, K–O 7.6 per nm² at 2.76–2.97 Å", "structure": {"cell_A": [[5.014, 5.257, 0.0], [-5.014, 5.257, 0.0], [0.0, 0.0, 56.0]], "symbols": "O O Bi V O O O O V Bi O O O O Bi V O O O O V Bi O O O O Bi V O O O O V Bi O O O O Bi V O O O O V Bi O O O O Bi V O O O O V Bi O O O O Bi V O O O O V Bi O O O O Bi V O O O O V Bi O O O O Bi V O O O O V Bi O O O K Pr O O K Pr O O K Pr O O K Pr O O K Pr O O K Pr O O K Pr O O K Pr O O K Pr O O K Pr O O K Pr O O K Pr O O K Pr O O K Pr O", "substrate_atoms": 96, "positions_from_the_learned_potential_A": [[-1.75, 5.45, 7.45], [1.74, 2.43, 7.46], [0.0, 3.94, 8.43], [-2.51, 6.57, 8.41], [-1.23, 7.46, 9.32], [-3.78, 5.67, 9.33], [1.2, 3.08, 10.17], [3.82, 4.8, 10.17], [2.51, 3.94, 11.01], [-0.0, 1.32, 11.12], [1.79, 5.05, 12.04], [-1.79, 8.1, 12.04], [0.74, 2.41, 13.4], [-0.74, 5.47, 13.4], [2.51, 3.94, 14.29], [-0.0, 1.31, 14.45], [-3.74, 5.69, 15.3], [-1.28, 7.45, 15.3], [3.74, 4.82, 16.11], [1.28, 3.07, 16.11], [-0.0, 3.94, 16.97], [-2.51, 6.57, 17.12], [-0.74, 8.1, 18.01], [0.74, 5.04, 18.01], [-1.77, 5.47, 19.36], [1.77, 2.41, 19.36], [-0.0, 3.94, 20.26], [-2.51, 6.57, 20.41], [-1.23, 7.45, 21.26], [-3.79, 5.69, 21.26], [1.23, 3.07, 22.07], [3.79, 4.82, 22.07], [2.51, 3.94, 22.93], [-0.0, 1.31, 23.08], [1.77, 5.04, 23.98], [-1.77, 8.1, 23.98], [0.78, 2.47, 25.32], [-0.77, 5.47, 25.35], [2.48, 3.99, 26.15], [0.02, 1.41, 26.38], [-3.75, 5.73, 27.25], [-1.32, 7.42, 27.22], [3.69, 4.83, 28.31], [1.25, 3.04, 27.97], [-0.02, 3.84, 28.9], [-2.51, 6.55, 28.86], [-0.72, 8.06, 30.08], [0.79, 4.9, 29.91], [3.27, 5.45, 7.45], [1.74, 7.69, 7.46], [0.0, 9.2, 8.43], [2.51, 6.57, 8.41], [-1.23, 2.21, 9.32], [1.23, 5.67, 9.33], [1.2, 8.34, 10.17], [-1.2, 4.8, 10.17], [-2.51, 3.94, 11.01], [-0.0, 6.57, 11.12], [-3.22, 5.05, 12.04], [-1.79, 2.84, 12.04], [0.74, 7.67, 13.4], [4.28, 5.47, 13.4], [-2.51, 3.94, 14.29], [-0.0, 6.57, 14.45], [1.28, 5.69, 15.3], [-1.28, 2.19, 15.3], [-1.28, 4.82, 16.11], [1.28, 8.32, 16.11], [-0.0, 9.2, 16.97], [2.51, 6.57, 17.12], [-0.74, 2.84, 18.01], [-4.28, 5.04, 18.01], [3.24, 5.47, 19.36], [1.77, 7.67, 19.36], [-0.0, 9.2, 20.26], [2.51, 6.57, 20.41], [-1.23, 2.19, 21.26], [1.23, 5.69, 21.26], [1.23, 8.32, 22.07], [-1.23, 4.82, 22.07], [-2.51, 3.94, 22.93], [-0.0, 6.57, 23.08], [-3.24, 5.04, 23.98], [-1.77, 2.84, 23.98], [0.75, 7.67, 25.35], [4.29, 5.52, 25.4], [-2.59, 3.86, 26.2], [-0.01, 6.55, 26.37], [1.23, 5.64, 27.18], [-1.28, 2.24, 27.18], [-1.34, 4.76, 28.17], [1.15, 8.37, 28.07], [0.01, 9.2, 29.07], [2.51, 6.45, 29.28], [-0.65, 2.64, 29.89], [-4.12, 5.04, 30.03], [-0.34, 4.55, 48.4], [-0.2, 1.66, 48.55], [-2.63, 4.26, 48.32], [-2.55, 6.73, 48.11], [-2.79, 4.44, 45.96], [-0.14, 4.23, 45.67], [-2.68, 6.88, 45.72], [-0.02, 1.4, 45.43], [-2.76, 6.98, 43.2], [-2.62, 4.15, 42.98], [-0.12, 1.52, 42.98], [0.01, 3.94, 42.76], [-0.18, 1.66, 40.55], [-2.56, 6.71, 40.32], [-0.05, 4.08, 40.32], [-2.42, 3.87, 40.1], [-0.12, 4.21, 37.89], [0.02, 1.38, 37.66], [-2.49, 4.01, 37.66], [-2.36, 6.43, 37.44], [-2.56, 4.11, 35.27], [0.09, 3.88, 35.0], [-2.44, 6.52, 34.91], [0.21, 1.07, 34.68], [-2.51, 6.6, 32.48], [0.14, 6.39, 32.11], [2.63, 3.72, 32.17], [0.38, 3.48, 32.5], [2.17, 7.18, 48.4], [2.31, 4.29, 48.55], [-0.12, 6.89, 48.32], [-0.04, 9.36, 48.11], [-0.29, 7.07, 45.96], [2.36, 6.86, 45.67], [-0.17, 9.51, 45.72], [2.49, 4.03, 45.43], [-0.25, 9.61, 43.2], [-0.12, 6.78, 42.98], [2.39, 4.15, 42.98], [2.52, 6.57, 42.76], [2.32, 4.28, 40.55], [-0.05, 9.34, 40.32], [2.45, 6.71, 40.32], [0.08, 6.5, 40.1], [2.39, 6.84, 37.89], [2.53, 4.01, 37.66], [0.02, 6.63, 37.66], [0.15, 9.06, 37.44], [-0.06, 6.71, 35.26], [2.58, 6.57, 34.95], [0.06, 9.17, 34.94], [2.72, 3.68, 34.63], [-0.07, 9.34, 32.69], [-2.33, 3.91, 31.95], [0.14, 1.2, 32.17], [2.81, 6.12, 31.44]], "relaxed_positions_A": [[-1.75, 5.45, 7.45], [1.74, 2.43, 7.46], [0.0, 3.94, 8.43], [-2.51, 6.57, 8.41], [-1.23, 7.46, 9.32], [-3.78, 5.67, 9.33], [1.2, 3.08, 10.17], [3.82, 4.8, 10.17], [2.51, 3.94, 11.01], [-0.0, 1.32, 11.12], [1.79, 5.05, 12.04], [-1.79, 8.1, 12.04], [0.74, 2.41, 13.4], [-0.74, 5.47, 13.4], [2.51, 3.94, 14.29], [0.0, 1.31, 14.45], [-3.74, 5.69, 15.3], [-1.28, 7.45, 15.3], [3.74, 4.82, 16.11], [1.28, 3.07, 16.11], [0.0, 3.94, 16.97], [-2.51, 6.57, 17.12], [-0.74, 8.1, 18.01], [0.74, 5.04, 18.01], [-1.77, 5.47, 19.36], [1.77, 2.41, 19.36], [0.0, 3.94, 20.26], [-2.51, 6.57, 20.41], [-1.23, 7.45, 21.26], [-3.79, 5.69, 21.26], [1.23, 3.07, 22.07], [3.79, 4.82, 22.07], [2.51, 3.94, 22.93], [0.0, 1.31, 23.08], [1.77, 5.04, 23.98], [-1.77, 8.1, 23.98], [0.79, 2.48, 25.29], [-0.77, 5.47, 25.3], [2.46, 3.98, 26.2], [0.02, 1.42, 26.36], [-3.77, 5.73, 27.25], [-1.36, 7.38, 27.21], [3.64, 4.81, 28.31], [1.22, 3.03, 27.93], [-0.05, 3.81, 28.89], [-2.54, 6.54, 28.89], [-0.73, 8.03, 30.06], [0.77, 4.85, 29.9], [3.27, 5.45, 7.45], [1.74, 7.69, 7.46], [0.0, 9.2, 8.43], [2.51, 6.57, 8.41], [-1.23, 2.21, 9.32], [1.23, 5.67, 9.33], [1.2, 8.34, 10.17], [-1.2, 4.8, 10.17], [-2.51, 3.94, 11.01], [-0.0, 6.57, 11.12], [-3.22, 5.05, 12.04], [-1.79, 2.84, 12.04], [0.74, 7.67, 13.4], [4.28, 5.47, 13.4], [-2.51, 3.94, 14.29], [0.0, 6.57, 14.45], [1.28, 5.69, 15.3], [-1.28, 2.19, 15.3], [-1.28, 4.82, 16.11], [1.28, 8.32, 16.11], [0.0, 9.2, 16.97], [2.51, 6.57, 17.12], [-0.74, 2.84, 18.01], [-4.28, 5.04, 18.01], [3.24, 5.47, 19.36], [1.77, 7.67, 19.36], [0.0, 9.2, 20.26], [2.51, 6.57, 20.41], [-1.23, 2.19, 21.26], [1.23, 5.69, 21.26], [1.23, 8.32, 22.07], [-1.23, 4.82, 22.07], [-2.51, 3.94, 22.93], [0.0, 6.57, 23.08], [-3.24, 5.04, 23.98], [-1.77, 2.84, 23.98], [0.74, 7.65, 25.32], [4.3, 5.54, 25.36], [-2.63, 3.85, 26.24], [-0.03, 6.54, 26.35], [1.18, 5.62, 27.17], [-1.28, 2.24, 27.17], [-1.41, 4.74, 28.2], [1.09, 8.38, 28.01], [-0.02, 9.18, 29.05], [2.5, 6.4, 29.34], [-0.63, 2.58, 29.89], [-4.16, 5.02, 30.01], [-0.34, 4.53, 48.33], [-0.2, 1.64, 48.48], [-2.63, 4.24, 48.25], [-2.55, 6.71, 48.04], [-2.79, 4.42, 45.89], [-0.14, 4.21, 45.6], [-2.68, 6.86, 45.64], [-0.02, 1.38, 45.36], [-2.76, 6.96, 43.13], [-2.62, 4.13, 42.91], [-0.12, 1.5, 42.91], [0.02, 3.92, 42.69], [-0.18, 1.64, 40.47], [-2.55, 6.69, 40.25], [-0.05, 4.06, 40.25], [-2.42, 3.85, 40.03], [-0.11, 4.19, 37.81], [0.02, 1.36, 37.59], [-2.49, 3.99, 37.59], [-2.36, 6.41, 37.37], [-2.54, 4.08, 35.17], [0.12, 3.83, 34.97], [-2.41, 6.46, 34.9], [0.21, 1.02, 34.62], [-2.48, 6.54, 32.4], [0.16, 6.32, 32.16], [2.67, 3.65, 32.22], [0.38, 3.44, 32.47], [2.17, 7.16, 48.33], [2.31, 4.27, 48.48], [-0.12, 6.87, 48.25], [-0.04, 9.33, 48.04], [-0.29, 7.05, 45.89], [2.36, 6.84, 45.6], [-0.17, 9.49, 45.64], [2.49, 4.01, 45.36], [-0.25, 9.59, 43.13], [-0.12, 6.76, 42.91], [2.39, 4.13, 42.91], [2.52, 6.55, 42.69], [2.32, 4.26, 40.47], [-0.05, 9.32, 40.25], [2.46, 6.68, 40.25], [0.08, 6.48, 40.03], [2.39, 6.82, 37.81], [2.53, 3.99, 37.59], [0.02, 6.61, 37.59], [0.15, 9.03, 37.37], [-0.04, 6.69, 35.16], [2.6, 6.52, 34.98], [0.1, 9.12, 34.91], [2.74, 3.65, 34.58], [0.01, 9.25, 32.63], [-2.3, 3.85, 31.99], [0.18, 1.14, 32.21], [2.86, 6.01, 31.4]], "largest_force_eV_per_A": 0.061}, "notes_on_the_results": {"known_limit": "Pbcn BiVO₄'s gap here, which adds spin–orbit shifts from r²SCAN in VASP to HSE06's edges at a set of k-points, is probably wider than HSE06's own. "}, "run_times": ["structure search with the learned potential PET-MAD and D3 (152 atoms): 249 s on 16 vCPUs (AMD EPYC).", "r²SCAN+rVV10 potentials and edges of a bulk crystal in our DFT code, 2 runs (4 to 24 atoms): 7 to 9 s each on 16 vCPUs (AMD EPYC).", "HSE06 band edges of a bulk crystal in our DFT code (24 atoms): 12 s on 60 vCPUs (AMD EPYC).", "HSE06 band edges of a bulk crystal in our DFT code (4 atoms): 38 s on 16 vCPUs (AMD EPYC).", "r²SCAN+rVV10 relaxation of a slab in our DFT code, 3 runs (56 to 152 atoms): 40 to 490 s each on 16 vCPUs (AMD EPYC, Intel Xeon).", "r²SCAN+rVV10 single point of a slab in our DFT code, 3 runs (56 to 152 atoms): 43 to 474 s each on 16 vCPUs (AMD EPYC, Intel Xeon)."]}